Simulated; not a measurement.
{"film": "amorphous InGaZnO₄ (cooled at 270 K/ps)", "defect": "one added O", "series": "Added O atoms in amorphous InGaZnO₄ (cooled at 270 K/ps), from site to site", "method": "Plane-wave PAW DFT in our DFT code, at the one k-point (¼, ¼, ¼) and at the film's own fixed lattice. r²SCAN found the structures, with the middle of a smooth cutoff at 330 eV in the searches and then at 540 eV. HSE06, DD-PBE0 and HISS are single points at those structures, at 510 eV. DD-PBE0 has 1/ε∞ = 0.279 of exact exchange, by the film's calculated ε∞, and HISS is a double range-separated hybrid. An even number of electrons was relaxed without spin, and then tested for a lower magnetic state in r²SCAN, but in the hybrids only at a peroxide's saddles with a narrow gap. \"HSE06, relaxed\" is no single point, but has each structure converged again in HSE06. At each charge DFT relaxed starting structures about the site. Where a first round of those gave a form of the wanted sort, with an even number of electrons, a learned potential proposed more. The lowest form of that sort was taken, which needn't be the lowest in the cell. Where hops were searched, it then settled, step by step, into any lower minimum that it reaches with its charge kept, either over less than 0.2 eV or, if that minimum is no hop away, by a way no higher than its lowest hop. The film wasn't annealed about it. At −2 the added O is an oxide ion like the rest, and is taken to be the one that is left over when all O are matched to the perfect film's sites by the least movement. At 0 two O are bonded, as a peroxide. The first starts lay within about 3.5 Å of the chosen O, and were followed wherever they relaxed to. The charge −1, which has one hole within 4.2 Å of the added O, was searched from their forms. A single hole counts as trapped if two atoms have at least 0.45 of its spin in r²SCAN, by Hirshfeld's moments. r²SCAN tends to spread a hole, and to distort the film too little about it. It may find none where a hybrid would, and the hybrids' single points may bind one too weakly. That, or a missed form, would make the correlation energy U too low. So a hole was also relaxed in HSE06 directly, with the metals pushed back from one O near the defect, and the spin set there. It began from r²SCAN's lowest minimum, or from the form with no hole, and r²SCAN's starts may include its result. In \"HSE06, relaxed\", levels and comparisons between sites take the lower of the two forms, unless that hole went over 4.2 Å away. Where it's over 0.1 eV the lower, those comparisons leave out the other methods' values that involve this charge, as a film's means always do. They leave out those values in every method where HSE06's hole didn't stay at the defect, and r²SCAN's lies over 0.2 eV above one that spread or went elsewhere. A hop moves the defect by over 1.5 Å, or changes which anions are bonded to each other. It keeps its charge all the way, and in r²SCAN has a barrier back of at least 0.15 eV. Ways on which the charge leaves for a band weren't aimed at, and don't count. An oxide ion often moves by pushing on the next, so any O within 3 Å of it may make that move. But where the spare's own place moves no more than 1.5 Å, it's called a rearrangement, and isn't ranked among the ion's hops. A peroxide's paths were searched without spin, so a lower one on which its two holes part would be missed. A hop's barrier is r²SCAN's highest saddle over the start, with no zero-point energy or correction for images. Where it has several, those within 0.1 eV of that one were tested too, and some lower ones, as where its prefactor is large. So was every saddle at which a peroxide's bond is over 1.6 Å long, or shared with a third O, as the hybrids raise those. Its rate adds the waiting time over any of them that lengthens the wait by a quarter or more in some method. An untested one may still be the slowest. A rate is along that one way, and counts no time in any minimum but the start. A hop's end may fall further. A single hop may be undone, so these aren't the activation energies of diffusion. Climbing-image nudged elastic bands (NEBs) ran towards the likeliest neighbouring minima. A saddle was sought at each hump, and any that converged was relaxed down both sides, until saddles, or NEBs with no hump, joined the two ends, or a few rounds had run. The lowest hops found are given, with each sort of end in turn. Rates are from harmonic transition-state theory with quantum modes and no thermal expansion, times Skodje and Truhlar's tunnelling factor for a parabolic barrier. A prefactor is one saddle's rate divided by exp(−barrier/kT), so it includes the zero-point energy, which the barrier leaves out. Every method's rate has r²SCAN's prefactor, in which any other mode within 15 cm⁻¹ of zero counts as 15. The modes are the whole cell's, at the lower cutoff. Structures and charges are r²SCAN's. A way that was still unjoined after a few rounds of NEBs was dropped, unless those put it under every joined hop, in which case more were run. In, Ga and Zn count as bonded to O, F or N within 2.65, 2.35 and 2.5 Å, and to Cl within 0.35 more. Two anions are bonded within 2.1 Å, or 2.3 with Cl. A metal's count of O leaves out an added O₂. Its bond to O is broken or made if it passes that length by 0.15 Å on both sides.", "film's_making": "The film is modelled by 8 cubic, periodic and stoichiometric cells of 168 atoms, with no surface and no hydrogen of their own. A learned potential cooled each from a melt, at 270 K/ps from 1,900 to 700 K, at no pressure. r²SCAN relaxed the cells to zero pressure, though a cube keeps a shear stress of about 1 GPa, and aged them: it put a vacancy (neutral, and +2) or a proton at each O, or a hydride beside each metal atom, relaxed, undid that and relaxed again, and kept any form that was over 0.04 eV lower with no O–O or metal–metal bond. A wider search can still find lower ones. A sputtered or ALD film isn't made so, and its structure may differ.", "known_errors": "At 14 sites of seven such defects in two compositions, r²SCAN's search was repeated with about twice the starts and paths. Two, of F and Cl in an O's place, found lower starts and hadn't ended. Of the others' 14 lowest barriers, eight stayed within 0.05 eV, and six fell, by 3 to 23%, so a lower hop is often missed. Converged again in cells four times as large, in r²SCAN at the lower cutoff, 13 barriers moved by 0.06 eV (root mean square; 4% of their mean), and one of them by about 20%. Another, which moves 26 atoms, didn't converge there. At the same structures, 94 r²SCAN barriers, none of them O₂'s, differed in VASP by 0.05 eV (root mean square; 4% of their mean), and the oxide ion's by 9%. Against the RPA at the same structures, 131 barriers of F, Cl, N₂ and the oxide ion differed by 8% in r²SCAN, 4% in HSE06, 5% in DD-PBE0 and 14% in HISS (root mean squares, over their mean of 1.3 eV). But 31 of a peroxide were on average 5% under the RPA's in r²SCAN, and 28% over it in HSE06, 33% in DD-PBE0 and 55% in HISS. These defects' prefactors weren't tested, and nor was the harmonic approximation.", "lab_check": "We know of no measured barrier or rate that is surely this defect's, so these values are unchecked.", "cell": {"atoms": "In24 Ga24 Zn24 O96", "side_Å": 13.05, "film's_density_g/cm³": 5.75}, "site": "cell 2, site 146, an O that was chosen at random, apart from its cell's others", "charges": [{"charge": "−2", "start": {"it_is": "an oxide ion", "its_anions": [{"atom": "O", "its_metals_(and_how_many_O_each_has)": "Ga at 2.03 Å (5 O), Zn at 2.04 Å (5 O), In at 2.12 Å (6 O), In at 2.14 Å (6 O)", "Bader_charge_e": -1.3}]}, "search": "43 relaxations at neighbouring places, 43 NEBs and 46 saddles, some of which may be the same", "hops": [{"hop": "the spare oxide ion moves on", "found_by": "the search from cell 2, site 133, which reached this same start", "the_spare's_place_moves,_whichever_O_takes_it,_by_Å": 1.56, "saddles_on_the_way": 2, "film's_change": {"furthest_move": "O by 1.56 Å", "move_over_0.5_Å": "3 O, 2 Ga and 1 Zn", "bonds_broken": "1 In–O and 3 Ga–O", "bonds_made": "2 Ga–O and 1 Zn–O"}, "saddle": {"its_unstable_mode_moves_most": "Ga", "moving_O's_metals": "Zn at 1.95 Å (4 O), In at 2.12 Å (6 O), Ga at 2.17 Å (5 O)", "atoms_within_3.5_Å_of_the_moving_O_xyz": "O 0.00 0.00 0.00; Zn 1.04 -1.57 0.52; In -2.01 -0.04 0.69; Ga 0.91 0.99 -1.70; Ga 1.58 1.59 1.24; O 1.32 -0.02 2.30; O 2.38 1.31 -0.38; O -0.20 -0.09 -2.79; O 2.40 -1.42 -0.79; O -2.47 1.06 -1.14; Ga -1.91 -0.49 -2.20; O 0.18 2.66 -1.45; O -1.55 1.02 2.45; O -2.66 -1.52 -0.73; Ga -0.05 0.65 3.41", "imaginary_wavenumber_cm⁻¹": 78}, "end": {"it_is": "an oxide ion", "its_anions": [{"atom": "O", "its_metals_(and_how_many_O_each_has)": "Ga at 1.95 Å (5 O), Zn at 2.04 Å (4 O), Zn at 2.07 Å (5 O), In at 2.13 Å (6 O)", "Bader_charge_e": -1.31}]}, "end_over_the_start_eV": {"r²SCAN": 0.31, "HSE06": 0.36, "DD-PBE0": 0.38, "HISS": 0.47, "HSE06, relaxed": 0.36}, "barrier_eV": {"r²SCAN": 0.66, "HSE06": 0.8, "DD-PBE0": 0.84, "HISS": 1.04, "HSE06, relaxed": 0.8}, "barrier's_range_across_methods": {"eV": 0.39, "percent_of_their_mean": 47}, "zero-point_change_eV": -0.08, "rates": {"100 °C": {"prefactor_THz": 32.0, "log10_of_the_rate_per_second": {"r²SCAN": 4.6, "HSE06": 2.7, "DD-PBE0": 2.1, "HISS": -0.6, "HSE06, relaxed": 2.8}, "range_in_decades": 5.2}, "250 °C": {"prefactor_THz": 22.0, "log10_of_the_rate_per_second": {"r²SCAN": 7.0, "HSE06": 5.6, "DD-PBE0": 5.2, "HISS": 3.3, "HSE06, relaxed": 5.7}, "range_in_decades": 3.7}, "400 °C": {"prefactor_THz": 18.0, "log10_of_the_rate_per_second": {"r²SCAN": 8.3, "HSE06": 7.3, "DD-PBE0": 6.9, "HISS": 5.4, "HSE06, relaxed": 7.3}, "range_in_decades": 2.9}}}, {"hop": "the spare oxide ion moves on", "found_by": "the search from cell 2, site 133, which reached this same start", "the_spare's_place_moves,_whichever_O_takes_it,_by_Å": 4.93, "saddles_on_the_way": 2, "film's_change": {"furthest_move": "O by 2.81 Å", "move_over_0.5_Å": "6 O, 2 Zn and 1 In", "bonds_broken": "4 In–O, 2 Ga–O and 1 Zn–O", "bonds_made": "2 In–O, 2 Ga–O and 3 Zn–O"}, "saddle": {"its_unstable_mode_moves_most": "Zn", "moving_O's_metals": "Ga at 1.78 Å (4 O), Zn at 1.92 Å (4 O), In at 2.25 Å (6 O)", "atoms_within_3.5_Å_of_the_moving_O_xyz": "O 0.00 0.00 0.00; Ga -0.17 0.06 -1.77; Zn -0.37 1.11 1.52; In 0.95 -1.62 1.24; O -0.46 -0.64 2.45; O -0.29 -1.76 -2.12; O 1.71 1.14 2.09; O 2.81 -0.78 0.46; Ga -2.13 -1.21 1.80; O 1.38 0.50 -2.73; O -1.18 1.26 -2.77; O -2.27 -2.41 0.37; O -2.92 0.41 1.55; Ga -1.31 -2.91 -1.15; Ga 3.20 0.94 0.98", "imaginary_wavenumber_cm⁻¹": 19}, "end": {"it_is": "an oxide ion", "its_anions": [{"atom": "O", "its_metals_(and_how_many_O_each_has)": "Zn at 1.96 Å (4 O), Zn at 2.06 Å (4 O), Ga at 2.07 Å (5 O), In at 2.10 Å (6 O)", "Bader_charge_e": -1.31}]}, "end_over_the_start_eV": {"r²SCAN": 0.05, "HSE06": 0.06, "DD-PBE0": 0.07, "HISS": 0.06, "HSE06, relaxed": 0.06}, "barrier_eV": {"r²SCAN": 0.72, "HSE06": 0.79, "DD-PBE0": 0.82, "HISS": 0.91, "HSE06, relaxed": 0.77}, "barrier's_range_across_methods": {"eV": 0.19, "percent_of_their_mean": 24}, "zero-point_change_eV": -0.02, "rates": {"100 °C": {"prefactor_THz": 6.7, "log10_of_the_rate_per_second": {"r²SCAN": 3.1, "HSE06": 2.2, "DD-PBE0": 1.8, "HISS": 0.5, "HSE06, relaxed": 2.5}, "range_in_decades": 2.6}, "250 °C": {"prefactor_THz": 6.0, "log10_of_the_rate_per_second": {"r²SCAN": 5.8, "HSE06": 5.2, "DD-PBE0": 4.9, "HISS": 4.0, "HSE06, relaxed": 5.4}, "range_in_decades": 1.9}, "400 °C": {"prefactor_THz": 5.7, "log10_of_the_rate_per_second": {"r²SCAN": 7.4, "HSE06": 6.9, "DD-PBE0": 6.6, "HISS": 5.9, "HSE06, relaxed": 7.0}, "range_in_decades": 1.4}}}, {"hop": "the spare oxide ion moves on", "the_spare's_place_moves,_whichever_O_takes_it,_by_Å": 4.94, "saddles_on_the_way": 3, "film's_change": {"furthest_move": "O by 2.81 Å", "move_over_0.5_Å": "6 O, 2 Zn and 1 In", "bonds_broken": "4 In–O, 2 Ga–O and 1 Zn–O", "bonds_made": "2 In–O, 2 Ga–O and 3 Zn–O"}, "saddle": {"its_unstable_mode_moves_most": "O", "moving_O's_metals": "Zn at 1.91 Å (4 O), Ga at 1.95 Å (5 O), In at 2.08 Å (6 O)", "atoms_within_3.5_Å_of_the_moving_O_xyz": "O 0.00 0.00 0.00; Zn -1.32 -1.05 0.90; Ga -0.75 1.74 0.49; In 0.92 0.50 -1.80; Zn 1.45 0.37 2.13; O 0.42 2.49 -0.75; O -2.22 0.69 1.29; O 0.20 1.81 2.14; O 0.62 -1.68 -2.42; O -1.04 -2.86 0.16; Ga 0.40 -2.86 -1.01; O 2.97 0.09 -1.48; O 2.96 0.91 1.20; O 2.06 -2.61 -0.24; O -0.54 0.60 -3.37", "imaginary_wavenumber_cm⁻¹": 74}, "end": {"it_is": "an oxide ion", "its_anions": [{"atom": "O", "its_metals_(and_how_many_O_each_has)": "Zn at 1.96 Å (4 O), Zn at 2.06 Å (4 O), Ga at 2.07 Å (5 O), In at 2.10 Å (6 O)", "Bader_charge_e": -1.3}]}, "end_over_the_start_eV": {"r²SCAN": 0.05, "HSE06": 0.06, "DD-PBE0": 0.07, "HISS": 0.06, "HSE06, relaxed": 0.06}, "barrier_eV": {"r²SCAN": 0.75, "HSE06": 0.78, "DD-PBE0": 0.78, "HISS": 0.79, "HSE06, relaxed": 0.78}, "barrier's_range_across_methods": {"eV": 0.03, "percent_of_their_mean": 4}, "zero-point_change_eV": 0.01, "rates": {"100 °C": {"prefactor_THz": 1.9, "log10_of_the_rate_per_second": {"r²SCAN": 2.1, "HSE06": 1.8, "DD-PBE0": 1.7, "HISS": 1.6, "HSE06, relaxed": 1.8}, "range_in_decades": 0.5}, "250 °C": {"prefactor_THz": 2.1, "log10_of_the_rate_per_second": {"r²SCAN": 5.1, "HSE06": 4.8, "DD-PBE0": 4.8, "HISS": 4.7, "HSE06, relaxed": 4.8}, "range_in_decades": 0.3}, "400 °C": {"prefactor_THz": 2.1, "log10_of_the_rate_per_second": {"r²SCAN": 6.7, "HSE06": 6.5, "DD-PBE0": 6.5, "HISS": 6.4, "HSE06, relaxed": 6.5}, "range_in_decades": 0.3}}}, {"hop": "the spare oxide ion moves on", "the_spare's_place_moves,_whichever_O_takes_it,_by_Å": 4.0, "saddles_on_the_way": 3, "film's_change": {"furthest_move": "O by 2.60 Å", "move_over_0.5_Å": "4 O", "bonds_broken": "3 In–O and 1 Ga–O", "bonds_made": "1 In–O, 1 Ga–O and 3 Zn–O"}, "saddle": {"its_unstable_mode_moves_most": "O", "moving_O's_metals": "Ga at 1.88 Å (4 O), Zn at 1.91 Å (4 O), In at 2.29 Å (6 O)", "atoms_within_3.5_Å_of_the_moving_O_xyz": "O 0.00 0.00 0.00; Ga -1.23 0.99 1.03; Zn -0.73 -1.67 -0.55; In 1.77 0.59 1.32; O 1.90 1.80 -0.50; In -0.06 2.11 -1.68; O -0.02 1.29 2.38; O -1.55 2.28 -0.21; O -2.10 -0.30 2.05; Ga 2.66 0.38 -1.49; O -1.17 -2.66 1.03; In -0.38 -1.67 2.67; O 3.15 -0.51 0.20; O -2.24 -1.64 -1.78; O 0.22 -2.75 -1.82; O 1.29 1.07 -3.00; O 1.79 -1.26 2.69", "imaginary_wavenumber_cm⁻¹": 45}, "end": {"it_is": "an oxide ion", "its_anions": [{"atom": "O", "its_metals_(and_how_many_O_each_has)": "Zn at 1.96 Å (4 O), Zn at 1.97 Å (5 O), Zn at 2.00 Å (5 O), Zn at 2.05 Å (5 O)", "Bader_charge_e": -1.28}]}, "end_over_the_start_eV": {"r²SCAN": 0.62, "HSE06": 0.64, "DD-PBE0": 0.66, "HISS": 0.73, "HSE06, relaxed": 0.63}, "barrier_eV": {"r²SCAN": 1.04, "HSE06": 1.08, "DD-PBE0": 1.1, "HISS": 1.22, "HSE06, relaxed": 1.08}, "barrier's_range_across_methods": {"eV": 0.18, "percent_of_their_mean": 16}, "zero-point_change_eV": -0.05, "rates": {"100 °C": {"prefactor_THz": 89.0, "log10_of_the_rate_per_second": {"r²SCAN": -0.1, "HSE06": -0.7, "DD-PBE0": -0.9, "HISS": -2.5, "HSE06, relaxed": -0.7}, "range_in_decades": 2.4}, "250 °C": {"prefactor_THz": 77.0, "log10_of_the_rate_per_second": {"r²SCAN": 3.9, "HSE06": 3.4, "DD-PBE0": 3.3, "HISS": 2.2, "HSE06, relaxed": 3.5}, "range_in_decades": 1.7}, "400 °C": {"prefactor_THz": 73.0, "log10_of_the_rate_per_second": {"r²SCAN": 6.1, "HSE06": 5.7, "DD-PBE0": 5.6, "HISS": 4.7, "HSE06, relaxed": 5.8}, "range_in_decades": 1.4}}}], "barriers_of_the_other_hops_that_were_found,_in_r²SCAN_at_the_lower_cutoff_eV": [1.07, 1.1, 1.24, 1.79, 1.85], "notes": ["It also shifts to and from a neighbouring place, over less than 0.2 eV and with too low a barrier back to count as a hop.", "While its hops were searched, it settled 0.07 eV under the first search's lowest form, in r²SCAN, and they start from there."]}, {"charge": "0", "start": {"it_is": "a peroxide ion", "bonds": ["O–O at 1.503 Å"], "its_anions": [{"atom": "O", "its_metals_(and_how_many_O_each_has)": "Ga at 2.05 Å (5 O)", "Bader_charge_e": -0.66}, {"atom": "O", "its_metals_(and_how_many_O_each_has)": "Zn at 1.98 Å (4 O), In at 2.28 Å (6 O), In at 2.29 Å (6 O)", "Bader_charge_e": -0.77}]}, "search": "36 relaxations at neighbouring places, 19 NEBs and 20 saddles, some of which may be the same", "hops": [{"hop": "the O–O bond passes to another pair of O", "saddles_on_the_way": 1, "film's_change": {"furthest_move": "O by 2.15 Å", "move_over_0.5_Å": "2 O", "bonds_broken": "1 In–O", "bonds_made": "2 In–O and 1 Ga–O"}, "saddle": {"its_unstable_mode_moves_most": "O", "bonds": ["O–O at 1.898 Å"], "its_anions": [{"atom": "O", "its_metals_(and_how_many_O_each_has)": "Ga at 1.99 Å (5 O), In at 2.48 Å (6 O)", "Bader_charge_e": -0.66}, {"atom": "O", "its_metals_(and_how_many_O_each_has)": "Ga at 1.90 Å (5 O), Zn at 1.95 Å (4 O), In at 2.18 Å (6 O)", "Bader_charge_e": -0.99}], "moving_O's_metals": "Ga at 1.99 Å (5 O), In at 2.48 Å (6 O)", "atoms_within_3.5_Å_of_the_moving_O_xyz": "O 0.00 0.00 0.00; O -1.86 -0.35 0.03; Ga -1.30 1.22 -0.88; O 1.97 0.64 -0.49; In -0.90 -2.31 0.08; O -0.32 0.95 -2.44; Zn 1.57 0.06 -2.26; Zn -1.97 -0.12 1.96; O -0.81 -1.80 2.16; O 2.01 -0.10 2.28; O -1.63 2.74 0.13; O -1.26 1.48 2.64; Ga 0.81 -1.26 2.96; O 1.03 2.92 1.39", "imaginary_wavenumber_cm⁻¹": 287}, "end": {"it_is": "a peroxide ion", "bonds": ["O–O at 1.504 Å"], "its_anions": [{"atom": "O", "its_metals_(and_how_many_O_each_has)": "Zn at 1.93 Å (4 O), Ga at 2.19 Å (5 O), Ga at 2.34 Å (5 O)", "Bader_charge_e": -0.7}, {"atom": "O", "its_metals_(and_how_many_O_each_has)": "Ga at 1.88 Å (5 O), In at 2.21 Å (6 O)", "Bader_charge_e": -0.74}]}, "end_over_the_start_eV": {"r²SCAN": 0.22, "HSE06": 0.11, "DD-PBE0": 0.07, "HISS": -0.06, "HSE06, relaxed": 0.11}, "barrier_eV": {"r²SCAN": 0.75, "HSE06": 1.06, "DD-PBE0": 1.1, "HISS": 1.27, "HSE06, relaxed": 1.06}, "barrier's_range_across_methods": {"eV": 0.52, "percent_of_their_mean": 50}, "zero-point_change_eV": -0.03, "rates": {"100 °C": {"prefactor_THz": 13.0, "log10_of_the_rate_per_second": {"r²SCAN": 3.0, "HSE06": -1.2, "DD-PBE0": -1.8, "HISS": -4.0, "HSE06, relaxed": -1.2}, "range_in_decades": 7.0}, "250 °C": {"prefactor_THz": 11.0, "log10_of_the_rate_per_second": {"r²SCAN": 5.8, "HSE06": 2.9, "DD-PBE0": 2.4, "HISS": 0.8, "HSE06, relaxed": 2.9}, "range_in_decades": 5.0}, "400 °C": {"prefactor_THz": 11.0, "log10_of_the_rate_per_second": {"r²SCAN": 7.4, "HSE06": 5.1, "DD-PBE0": 4.8, "HISS": 3.5, "HSE06, relaxed": 5.1}, "range_in_decades": 3.9}}}], "barriers_of_the_other_hops_that_were_found,_in_r²SCAN_at_the_lower_cutoff_eV": [1.18, 1.57, 1.6, 1.75, 1.8, 2.19], "notes": ["r²SCAN's search also met a minimum 0.69 eV under the start, with the defect 3.9 Å away and 7 of the atoms moved by over 0.5 Å.", "In r²SCAN, HSE06, DD-PBE0, HISS and relaxed HSE06, another charge's lowest form lies under the top of every hop that was found, so it may sooner change its charge in a film that has free electrons. Doing so in place may take more."]}], "note_on_the_runs": "A run of rough relaxations has up to four, with the time of all and the steps of the longest.", "run_times": ["rough r²SCAN relaxations of a search, in our DFT code, 33 runs (169 atoms): 274 to 2,007 s each on 4 vCPUs (AMD EPYC, Intel Xeon).", "rough r²SCAN bands, with their saddles and descents, in our DFT code, 107 runs (169 atoms): 157 to 7,403 s each on 4 vCPUs (AMD EPYC, AMD EPYC 9755, Intel Xeon).", "r²SCAN saddle search and single point, in our DFT code, 5 runs (169 atoms): 206 to 1,304 s each on 8 vCPUs (AMD EPYC, Intel Xeon).", "single points in HSE06, DD-PBE0, HISS, with the search for lower states, in our DFT code, 10 runs (169 atoms): 40 to 67 s each on one H100.", "HSE06 saddle search and single point, in our DFT code, 5 runs (169 atoms): 31 to 55 s each on one H100.", "r²SCAN relaxation and single point, in our DFT code, 5 runs (169 atoms): 168 to 455 s each on 8 vCPUs (AMD EPYC, Intel Xeon).", "HSE06 relaxation and single point, in our DFT code, 5 runs (169 atoms): 22 to 49 s each on one H100.", "the whole cell's rough r²SCAN force constants, by finite differences, in our DFT code, 8 runs (169 atoms): 175 to 279 s each on one H100."]}